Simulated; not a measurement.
{"material": "I4/mmm MoSi₂(001) on I4/mmm Rb₂HgO₂(001)", "family": "metals on semiconductors and insulators", "design": {"substrate": "Rb2HgO2", "film": "MoSi2", "fit": 1}, "method": "One abrupt interface between two stoichiometric slabs in vacuum, at 0 K, with the film strained to the substrate. Indices are on the axes of each space group's standard setting. Each crystal was relaxed beforehand in r²SCAN+rVV10 in VASP. The learned potential PET-MAD ranked its faces and endings, and with D3 chose the arrangement, and but for magnetic metals and some other magnets set the film's thinning and inner displacements and each slab's far face, which DFT holds as they are. r²SCAN+rVV10 in our DFT code (PAW, 480 eV, dipole correction) relaxed up to 6 Å on each side of the interface, and the same atoms of each slab alone, for up to three pairs of endings. The values are those of the pair with the highest work of separation less the cost of its two cuts, which is the potential's less what the bare slabs gain in DFT. Band edges are those of the unstrained bulk crystals in HSE06, plus any spin–orbit shift from r²SCAN in VASP, lined up by the atoms' potentials in each slab's middle, and followed to the interface along any field there.", "check_against_measurements": {"summary": "The barriers were compared with published measurements on 249 pairs, whatever face was measured and with a pair's two barriers related by its measured gap, and were 0.45 eV off for electrons and 0.53 for holes (root mean square), with the largest misses on wide gaps. Their differences between two substrates under one metal beat predicting none, though for electrons only narrowly without the gaps of over 5 eV, but those between two metals on one substrate didn't: they were 0.44 eV off against 0.38, though 70% of those measured at 0.2 eV or more had the right sign. The works were compared with those of 62 pairs, mostly from liquid drops on ceramics or glass and then raised by 28% (the median by which the solid metals' calculated surface energies exceed their liquids' measured surface tensions), and were 0.76 J/m² too high on average, most of all on nitrides, SiC and diamond, and their differences were worse than predicting none (1.04 against 0.54 J/m²). The dipole is unchecked. Where two metals' barriers were calculated to differ by 0.65 eV or more, the measured difference was typically a third of that, so a ranking of metals is the calculation's, and may not hold in real contacts. The 25 electron barriers that were calculated at 0.6 eV or less, with 1.5 eV or more for holes, were 0.5 eV too low on average. About a fifth of the library was added after this comparison: most of its magnets, ordered alloys and semimetals, every crystal of over 24 atoms, and those with Pr, Nd or a noble gas. Eleven electron barriers with those metals, seven of them Cr's, were then 0.77 eV off, or 0.43 without Cr on BN, which was 2.2 eV too low. Three more were stopped unfinished.", "properties": {"electron barrier": {"bar": "missed, with an error in a change of substrate of 0.63 eV, against a bar of 0.40 and 1.31 for predicting no change", "least_change_taken_as_resolved": "0.65 eV"}, "hole barrier": {"bar": "missed, with an error in a change of substrate of 0.80 eV, against a bar of 0.40 and 1.71 for predicting no change", "least_change_taken_as_resolved": "0.8 eV"}}, "failed": {"a barrier's change between two metals on one substrate": "an error of 0.44 eV, against a bar of 0.40 and 0.38 for predicting no change", "work of separation": "an error in a change of 1.04 J/m², against a bar of 0.45 and 0.54 for predicting no change"}}, "known_limit": "Against measurements of liquid metals on crystals with a gap, this method's works of separation did worse than predicting no change. They are those of ideal, clean faces, and can be many times the measured ones, above all on diamond, SiC and nitrides. Our DFT code often warns that a k-mesh, which is shifted off Γ, lacks the crystal's symmetry. For 107 bulk crystals with that warning, the HSE06 gaps were within 0.1 eV of VASP's. Its effect on the slabs is untested.", "warnings": ["Nothing tests how far the two crystals would react in time, or whether this interface could be grown. Other faces, endings or oxygen contents can give very different values."], "substrate": {"formula": "Rb2HgO2", "space_group": "I4/mmm", "lattice_lengths_A": [4.087, 4.087, 14.263], "face": "(001)", "cells_in_the_ending": 1, "outer_planes_before_relaxing": "Rb, O at 0.4 Å, Hg at 2.4 Å", "on_the_relaxed_bare_face": "each element's outermost atom lies at a depth of 0.0 Å for Rb, 0.4 Å for O and 2.4 Å for Hg", "hse06_gap_eV": 3.39, "r2scan_rvv10_gap_without_spin_orbit_coupling_eV": 2.46, "spin_orbit_coupling_included": true, "bare_ionisation_energy_eV": 3.67, "bare_electron_affinity_eV": 0.28}, "film": {"formula": "MoSi2", "space_group": "I4/mmm", "lattice_lengths_A": [3.198, 3.198, 7.817], "face": "(001)", "cells_in_the_ending": 1, "outer_planes_before_relaxing": "Si, Mo at 1.3 Å, Si at 2.6 Å", "on_the_relaxed_bare_face": "each element's outermost atom lies at a depth of 0.0 Å for Si and 1.2 Å for Mo", "note": "The lattice lengths are the unstrained crystal's, and the bare levels the strained film's.", "bare_work_function_eV": 4.6}, "fit": "8 cells of MoSi₂(001) on 5 of Rb₂HgO₂(001), with [1-10] along [2-10], in 83.5 Å² and 147 atoms; the film is strained by +1.0% and +1.0% in the plane and −0.1% along its normal", "values": {"electron_barrier_eV": 2.67, "hole_barrier_eV": 0.72, "work_of_separation_J_per_m2": 0.3, "shortest_distance_across_A": 3.4, "interface_dipole_eV": 1.66}, "standard_errors": {}, "definitions": {"electron_barrier_eV": "The substrate's conduction edge less the Fermi level.", "hole_barrier_eV": "The Fermi level less the substrate's valence edge.", "work_of_separation_J_per_m2": "The energy to part the interface into two relaxed slabs, with the film still strained.", "shortest_distance_across_A": "The shortest distance between an atom of the substrate and one of the film.", "interface_dipole_eV": "How far joining raises the film's levels against the substrate's, from where a common vacuum level puts them."}, "search": ["the learned potential PET-MAD, with D3's dispersion, relaxed 32 placings, and has a work of separation of 0.25 J/m² for this one", "Rb₂HgO₂ ends, before relaxing and in one cell of its face, in Rb, O at 0.4 Å, Hg at 2.4 Å", "MoSi₂ ends, before relaxing and in one cell of its face, in Si, Mo at 1.3 Å, Si at 2.6 Å"], "other_endings": [], "bonding": "shortest distance across 3.40 Å (Si–Rb, the film's atom first); contacts within 1.17 times their covalent radii and 0.7 Å of both atoms' shortest: Si–Rb 9.6 per nm² at 3.40–3.85 Å", "structure": {"cell_A": [[4.087, 8.174, 0.0], [-8.174, 4.087, 0.0], [0.0, 0.0, 46.08]], "symbols": "Rb O Hg O Rb Rb O Hg O Rb Rb O Hg O Rb Rb O Hg O Rb Rb O Hg O Rb Rb O Hg O Rb Rb O Hg O Rb Rb O Hg O Rb Rb O Hg O Rb Rb O Hg O Rb Rb O Hg O Rb Rb O Hg O Rb Rb O Hg O Rb Rb O Hg O Rb Rb O Hg O Rb Si Mo Si Si Mo Si Si Mo Si Si Mo Si Si Mo Si Si Mo Si Si Mo Si Si Mo Si Si Mo Si Si Mo Si Si Mo Si Si Mo Si Si Mo Si Si Mo Si Si Mo Si Si Mo Si Si Mo Si Si Mo Si Si Mo Si Si Mo Si Si Mo Si Si Mo Si Si Mo Si Si Mo Si", "substrate_atoms": 75, "positions_from_the_learned_potential_A": [[-2.04, 6.14, 6.86], [-4.08, 4.1, 7.37], [-4.08, 4.09, 9.33], [-0.0, 8.17, 11.3], [-2.04, 6.13, 11.71], [-4.09, 4.09, 14.06], [-2.04, 6.13, 14.47], [-2.04, 6.13, 16.45], [-2.04, 6.13, 18.43], [-4.09, 4.09, 18.84], [-2.04, 6.13, 21.2], [-4.08, 4.09, 21.58], [-4.08, 4.08, 23.56], [-0.02, 8.16, 25.53], [-2.02, 6.07, 26.05], [-2.04, 10.23, 6.86], [-4.08, 8.19, 7.37], [-4.08, 8.18, 9.33], [-4.09, 4.09, 11.3], [-2.04, 10.22, 11.71], [-4.09, 8.17, 14.06], [-2.04, 10.22, 14.47], [-2.04, 10.22, 16.45], [-2.04, 10.22, 18.43], [-4.09, 8.17, 18.84], [-2.04, 10.22, 21.2], [-4.08, 8.18, 21.57], [-4.09, 8.17, 23.54], [-4.08, 4.07, 25.51], [-2.11, 10.16, 25.95], [-6.12, 6.14, 6.86], [-8.17, 4.1, 7.37], [-8.17, 4.09, 9.33], [-4.09, 8.17, 11.3], [-6.13, 6.13, 11.71], [0.0, 0.0, 14.06], [-6.13, 6.13, 14.47], [-6.13, 6.13, 16.45], [-6.13, 6.13, 18.43], [0.0, 0.0, 18.84], [-6.13, 6.13, 21.2], [0.0, 0.01, 21.58], [4.08, 8.18, 23.55], [-4.1, 8.17, 25.49], [-6.09, 6.17, 25.95], [2.05, 6.14, 6.86], [0.01, 4.1, 7.37], [0.0, 4.09, 9.33], [4.09, 8.17, 11.3], [2.04, 6.13, 11.71], [0.0, 4.09, 14.06], [2.04, 6.13, 14.47], [2.04, 6.13, 16.45], [2.04, 6.13, 18.43], [0.0, 4.09, 18.84], [2.04, 6.13, 21.2], [0.0, 4.1, 21.6], [0.01, 4.1, 23.57], [4.07, 8.17, 25.51], [2.01, 6.18, 26.05], [-2.04, 2.05, 6.86], [0.01, 8.19, 7.37], [0.0, 8.18, 9.33], [-0.0, 4.09, 11.3], [-2.04, 2.04, 11.71], [0.0, 8.17, 14.06], [-2.04, 2.04, 14.47], [-2.04, 2.04, 16.45], [-2.04, 2.04, 18.43], [0.0, 8.17, 18.84], [-2.04, 2.04, 21.2], [0.0, 8.18, 21.6], [-0.01, 8.16, 23.57], [0.0, 4.09, 25.53], [-2.05, 2.04, 25.99], [-3.58, 6.64, 39.22], [-5.62, 7.66, 37.99], [-3.58, 6.64, 36.73], [-1.54, 5.62, 35.43], [-3.58, 6.64, 34.17], [-5.62, 7.67, 32.89], [-3.58, 6.65, 31.6], [-5.63, 7.66, 30.34], [-3.6, 6.67, 29.12], [-1.53, 10.73, 39.22], [-3.58, 11.75, 37.99], [-1.54, 10.73, 36.73], [0.51, 9.71, 35.43], [-1.53, 10.73, 34.17], [-3.58, 11.75, 32.89], [-1.53, 10.73, 31.62], [-3.57, 11.74, 30.34], [-1.5, 10.74, 29.17], [-2.56, 3.57, 39.22], [-4.6, 4.6, 37.99], [-2.56, 3.58, 36.73], [-0.51, 2.56, 35.43], [-2.56, 3.58, 34.17], [-4.6, 4.6, 32.89], [-2.55, 3.58, 31.6], [-4.61, 4.61, 30.34], [-2.56, 3.6, 29.11], [0.51, 4.6, 39.22], [-1.54, 5.62, 37.99], [0.51, 4.6, 36.73], [-5.62, 7.67, 35.43], [0.51, 4.6, 34.17], [-1.54, 5.62, 32.89], [0.5, 4.6, 31.59], [-1.54, 5.63, 30.33], [0.49, 4.58, 29.09], [-0.51, 7.66, 39.22], [-2.56, 8.69, 37.99], [-0.51, 7.66, 36.73], [1.53, 6.64, 35.43], [-0.51, 7.67, 34.17], [-2.56, 8.69, 32.89], [-0.5, 7.66, 31.59], [-2.55, 8.69, 30.34], [-0.48, 7.68, 29.09], [2.55, 8.68, 39.22], [0.51, 9.71, 37.99], [2.55, 8.69, 36.73], [-3.58, 11.75, 35.43], [2.55, 8.69, 34.17], [0.51, 9.71, 32.89], [2.55, 8.68, 31.6], [0.52, 9.72, 30.34], [2.56, 8.66, 29.11], [-6.64, 5.62, 39.22], [-0.51, 2.55, 37.99], [-6.64, 5.62, 36.73], [-4.6, 4.6, 35.43], [-6.64, 5.62, 34.17], [-0.52, 2.56, 32.89], [-6.65, 5.62, 31.62], [-0.52, 2.55, 30.34], [-6.67, 5.61, 29.17], [-4.6, 9.71, 39.22], [1.53, 6.64, 37.99], [-4.6, 9.71, 36.73], [-2.56, 8.69, 35.43], [-4.6, 9.71, 34.17], [1.53, 6.64, 32.89], [-4.6, 9.7, 31.6], [1.54, 6.63, 30.33], [-4.58, 9.68, 29.12]], "relaxed_positions_A": [[-2.04, 6.14, 6.86], [-4.08, 4.1, 7.37], [-4.08, 4.09, 9.33], [0.0, 8.17, 11.3], [-2.04, 6.13, 11.71], [-4.09, 4.09, 14.06], [-2.04, 6.13, 14.47], [-2.04, 6.13, 16.45], [-2.04, 6.13, 18.43], [-4.09, 4.09, 18.84], [-2.04, 6.13, 21.2], [-4.09, 4.09, 21.57], [-4.08, 4.08, 23.54], [-0.01, 8.16, 25.5], [-2.03, 6.1, 26.02], [-2.04, 10.23, 6.86], [-4.08, 8.19, 7.37], [-4.08, 8.18, 9.33], [-4.09, 4.09, 11.3], [-2.04, 10.22, 11.71], [-4.09, 8.17, 14.06], [-2.04, 10.22, 14.47], [-2.04, 10.22, 16.45], [-2.04, 10.22, 18.43], [-4.09, 8.17, 18.84], [-2.04, 10.22, 21.2], [-4.09, 8.17, 21.57], [-4.09, 8.17, 23.53], [-4.09, 4.08, 25.49], [-2.08, 10.19, 25.92], [-6.12, 6.14, 6.86], [-8.17, 4.1, 7.37], [-8.17, 4.09, 9.33], [-4.09, 8.17, 11.3], [-6.13, 6.13, 11.71], [0.0, 0.0, 14.06], [-6.13, 6.13, 14.47], [-6.13, 6.13, 16.45], [-6.13, 6.13, 18.43], [0.0, 0.0, 18.84], [-6.13, 6.13, 21.2], [-0.0, 0.0, 21.57], [4.08, 8.18, 23.54], [-4.09, 8.17, 25.49], [-6.1, 6.15, 25.92], [2.05, 6.14, 6.86], [0.01, 4.1, 7.37], [0.0, 4.09, 9.33], [4.09, 8.17, 11.3], [2.04, 6.13, 11.71], [0.0, 4.09, 14.06], [2.04, 6.13, 14.47], [2.04, 6.13, 16.45], [2.04, 6.13, 18.43], [0.0, 4.09, 18.84], [2.04, 6.13, 21.2], [0.0, 4.09, 21.58], [0.0, 4.1, 23.55], [4.08, 8.18, 25.49], [2.02, 6.16, 26.02], [-2.04, 2.05, 6.86], [0.01, 8.19, 7.37], [0.0, 8.18, 9.33], [0.0, 4.09, 11.3], [-2.04, 2.04, 11.71], [0.0, 8.17, 14.06], [-2.04, 2.04, 14.47], [-2.04, 2.04, 16.45], [-2.04, 2.04, 18.43], [0.0, 8.17, 18.84], [-2.04, 2.04, 21.2], [-0.0, 8.17, 21.58], [-0.01, 8.16, 23.55], [-0.01, 4.09, 25.5], [-2.05, 2.04, 25.97], [-3.58, 6.64, 39.3], [-5.62, 7.66, 38.08], [-3.58, 6.64, 36.82], [-1.54, 5.62, 35.52], [-3.58, 6.64, 34.25], [-5.62, 7.67, 32.96], [-3.58, 6.65, 31.67], [-5.63, 7.66, 30.39], [-3.6, 6.66, 29.2], [-1.53, 10.73, 39.3], [-3.58, 11.75, 38.08], [-1.54, 10.73, 36.82], [0.51, 9.71, 35.52], [-1.53, 10.73, 34.25], [-3.58, 11.75, 32.96], [-1.53, 10.73, 31.68], [-3.57, 11.74, 30.4], [-1.51, 10.74, 29.23], [-2.56, 3.57, 39.3], [-4.6, 4.6, 38.08], [-2.56, 3.58, 36.82], [-0.51, 2.56, 35.52], [-2.56, 3.58, 34.25], [-4.6, 4.6, 32.96], [-2.55, 3.58, 31.67], [-4.6, 4.61, 30.4], [-2.56, 3.6, 29.2], [0.51, 4.6, 39.3], [-1.54, 5.62, 38.08], [0.51, 4.6, 36.82], [-5.62, 7.66, 35.52], [0.51, 4.6, 34.25], [-1.53, 5.62, 32.96], [0.5, 4.6, 31.66], [-1.54, 5.62, 30.38], [0.5, 4.59, 29.18], [-0.51, 7.66, 39.3], [-2.56, 8.68, 38.08], [-0.51, 7.66, 36.82], [1.53, 6.64, 35.52], [-0.51, 7.66, 34.25], [-2.55, 8.69, 32.96], [-0.51, 7.66, 31.66], [-2.55, 8.69, 30.39], [-0.5, 7.68, 29.18], [2.55, 8.68, 39.3], [0.51, 9.71, 38.08], [2.55, 8.68, 36.82], [-3.58, 11.75, 35.52], [2.55, 8.69, 34.25], [0.51, 9.71, 32.96], [2.55, 8.68, 31.67], [0.51, 9.71, 30.39], [2.56, 8.67, 29.2], [-6.64, 5.62, 39.3], [-0.51, 2.55, 38.08], [-6.64, 5.62, 36.82], [-4.6, 4.6, 35.52], [-6.64, 5.62, 34.25], [-0.51, 2.56, 32.96], [-6.65, 5.62, 31.68], [-0.52, 2.55, 30.39], [-6.66, 5.61, 29.23], [-4.6, 9.7, 39.3], [1.53, 6.64, 38.08], [-4.6, 9.71, 36.82], [-2.56, 8.69, 35.52], [-4.6, 9.71, 34.25], [1.53, 6.64, 32.96], [-4.6, 9.7, 31.67], [1.53, 6.64, 30.38], [-4.58, 9.69, 29.2]], "largest_force_eV_per_A": 0.03}, "run_times": ["structure search with the learned potential PET-MAD and D3 (147 atoms): 339 s on 16 vCPUs (Intel Xeon).", "r²SCAN+rVV10 potentials and edges of a bulk crystal in our DFT code (5 atoms): 5 s on 16 vCPUs (AMD EPYC).", "HSE06 band edges of a bulk crystal in our DFT code (5 atoms): 8 s on 16 vCPUs (AMD EPYC).", "r²SCAN+rVV10 relaxation of a slab in our DFT code, 3 runs (72 to 147 atoms): 59 to 326 s each on 16 vCPUs (Intel Xeon).", "r²SCAN+rVV10 single point of a slab in our DFT code, 3 runs (72 to 147 atoms): 62 to 577 s each on 16 vCPUs (Intel Xeon)."]}